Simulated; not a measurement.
{"formula": "LaPt3Sn", "space_group": "I4mm", "property": "Bader charges", "method": {"name": "r²SCAN, with Bader's analysis of the density", "program": "our DFT code", "known_error": "In our tests on over 100 crystals, our DFT code's and VASP's mean charges of an element differed by 0.01 e in the median, and by about 0.3 e at most, in perchlorates, where our DFT code's match a calculation with all the electrons."}, "notes": ["Sites are numbered by element in the order of the structure's list, and are given only where an element's atoms differ by 0.05 e or more.", "A Bader charge is not an oxidation state: in a salt it's usually smaller, and in an alloy it also counts how the atoms share the space.", "Our own script averages the atoms' charges, and gives any maximum of the density on a bond between two like atoms of a non-metal or metalloid to those atoms.", "Electrons between the atoms, as in an electride, count as an atom's unless the density has a maximum there.", "The values leave out spin–orbit coupling."], "values": {"mean_charges_e": {"La": 1.67, "Pt": -0.77, "Sn": 0.63}, "charges_of_unlike_sites_e": {"Pt1": -0.98, "Pt2": -0.66}, "mean_basin_volumes_Å3": {"La": 21.0, "Pt": 21.7, "Sn": 19.1}}, "structure": {"cell": {"a": 4.201, "c": 11.923}, "sites": [["La", "2a", 0, 0, 0], ["Pt", "2a", 0, 0, 0.4338], ["Pt", "4b", 0, 0.5, 0.284], ["Sn", "2a", 0, 0, 0.6503]], "relaxed_in": "r²SCAN", "starting_structure": "a guess, made by putting other elements into a known structure and scaling its cell"}, "ground_state": {"method": "r²SCAN", "program": "our DFT code", "energy_above_hull_meV_per_atom": 85, "magnetic_order": "none"}, "notes_on_the_results": {"notes": ["The remaining notes are on the crystal's structure and ground state.", "Another structure of this formula, one built by analogy with a form of LaPt₃Si, in space group P4mm, lies 40 meV per atom below the crystal."]}, "run_times": {"this_property": ["Our DFT code, r²SCAN single point with Bader charges (5 atoms, 864 k-points): 21 s on 4 vCPUs (AMD EPYC)."]}}